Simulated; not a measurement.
{"title": "Diffusion of Ag through Ti₂N, as an interstitial", "series": ["Ag in conducting nitrides, between the sites", "Guests in Ti₂N, between the sites"], "method": "Plane-wave PAW DFT in our DFT code, in a neutral periodic cell of the ideal crystal, of fixed size, at 0 K, with no zero-point energy or spin–orbit coupling. The learned potential PET-MAD-S 1.6 proposed starting structures, and gives none of the values. r²SCAN relaxed them with quicker settings: a 2×2×2 k-mesh, a smearing of 0.2 eV, coarser grids, larger cores for a host's late metals, and plane waves that fade out around 390 eV. r²SCAN's energies are single points at those structures, on a 6×6×6 mesh (interpolated from a coarser one) with that cutoff at 510 eV and a search for lower electronic and magnetic states, and are extrapolated from a smearing of 0.1 eV to none. PBEsol, RPBE and optB86b-vdW gave single points on the coarse mesh, with spin only where r²SCAN has moments and with those structures stretched to each one's own lattice, and take r²SCAN's correction for the mesh. HSE06 did likewise at r²SCAN's lattice, for r²SCAN's lowest form and highest saddle alone, though a hybrid on so coarse a mesh is unreliable in a conductor.", "search": "The potential found 17 forms and tried 59 paths between them. r²SCAN then made 17 relaxations, screened the saddles that could matter by single points, and made 3 climbing-image elastic bands, from bent starts. No saddle's vibrations were calculated. The search lets the guest push out a host atom that stays near, but adds no other defect to the ideal crystal. This is diffusion through the perfect lattice, while in a real film grain boundaries are often much faster.", "definitions": "The migration barrier is the highest saddle of the lowest path found on which the guest can travel without end, over the defect's lowest form. The highest saddle over the guest's own element is the solution energy plus the barrier. The guest comes from face-centred cubic Ag. A relaxation volume is by how much the defect would swell the crystal at a fixed shape (which the bulk modulus also assumes), and directions are on the conventional cell's three axes.", "known_errors": "Interstitials' barriers in compounds haven't been checked against measurements. In tests, a final mesh 1.6 times as dense moved 9 barriers by 0.01 eV on average (0.4% of their size, and 0.03 eV at most), and 21 vacancies' formation energies by 0.03 eV on average (1.4% of their size, and 0.13 eV at most). Cells of twice the size moved 14 barriers by 0.09 eV on average (3.0% of their size, and 0.39 eV at most), and 12 vacancies' formation energies by 0.07 eV on average (2.3% of their size, and 0.29 eV at most). VASP in our DFT code's place moved 7 barriers by 0.01 eV on average (0.3% of their size, and 0.02 eV at most), and 4 vacancies' formation energies by 0.01 eV on average (0.3% of their size, and 0.02 eV at most). The search can miss a lower path or form. Of 53 routes that a test searched again, twice as hard and with other potentials, 4 ended with a saddle or a resting form over 0.1 eV lower, and 2 with one that much higher, by up to 23% of the barrier. ", "host": {"name": "Ti₂N", "structure": "anti-rutile", "space_group": "P4_2/mnm (136)", "r²SCAN lattice constants, Å": [4.935, 4.935, 3.023], "r²SCAN bulk modulus, GPa": 217, "supercell": "96 sites, at least 11.57 Å from their images", "formation energy, eV per atom": {"r²SCAN": -1.47, "PBEsol": -1.47, "RPBE": -1.18, "optB86b-vdW": -1.45}, "r²SCAN chemical potentials, in eV from the pure elements'": {"Ti-rich": {"Ti": 0.0, "N": -4.4}, "N-rich": {"Ti": -2.2, "N": 0.0}}}, "values": {"migration barrier, eV": {"r²SCAN": 0.44, "PBEsol": 0.47, "RPBE": 0.42, "optB86b-vdW": 0.44, "HSE06": 0.43}, "solution energy, eV": {"r²SCAN": 5.53, "PBEsol": 5.31, "RPBE": 5.38, "optB86b-vdW": 5.16}, "highest saddle over the guest's own element, eV": {"r²SCAN": 5.97, "PBEsol": 5.78, "RPBE": 5.8, "optB86b-vdW": 5.6}, "directions": "That barrier is for travel along [0 0 1] or any equivalent.", "migration barrier in all three dimensions, eV": {"r²SCAN": 2.42, "PBEsol": 2.55, "RPBE": 2.17, "optB86b-vdW": 2.45}, "agreement": "r²SCAN, PBEsol, RPBE and optB86b-vdW put the migration barrier from 0.42 to 0.47 eV, a spread of 11% of r²SCAN's value."}, "rates": {"about": "Each is log₁₀ of a rate in s⁻¹, as ν exp(−E/kT) with that functional's energy. ν is 2.9 THz, the frequency in a sine-shaped well of the limiting hop's r²SCAN height, length and mass. That leaves out the entropy and the number of equivalent hops, which can add two or more decades, and an error of 0.1 eV is 0.75 decades at 400 °C.", "one interstitial's passages over the highest saddle": {"100 °C": {"r²SCAN": 6.5, "PBEsol": 6.2, "RPBE": 6.8, "optB86b-vdW": 6.6}, "400 °C": {"r²SCAN": 9.2, "PBEsol": 9.0, "RPBE": 9.3, "optB86b-vdW": 9.2}, "800 °C": {"r²SCAN": 10.4, "PBEsol": 10.3, "RPBE": 10.5, "optB86b-vdW": 10.4}}}, "the lowest form, in r²SCAN": {"form": "The guest lies off the sites, 1.93 Å from the nearest.", "guest's nearest atoms' distances, Å": {"Ti": [2.36, 2.36, 2.36, 2.36, 2.85, 2.85, 2.85, 2.85], "N": [2.65, 2.65, 2.65, 2.65]}, "guest's moment, μB": 0.0, "relaxation volume, Å³": 15.5, "atoms around the guest (x y z from it, Å)": "Ti 1.29 1.78 -0.85; Ti 1.78 -1.29 0.85; Ti -1.78 1.29 0.85; Ti -1.29 -1.78 -0.85; N 2.54 -0.02 -0.74; N 0.01 2.54 0.74; N -0.02 -2.54 0.74; N -2.54 0.02 -0.74; Ti 0.98 1.46 2.24; Ti 1.46 -0.98 -2.24; Ti -0.98 -1.46 2.24; Ti -1.46 0.98 -2.24; N 2.50 -0.01 2.28; N -0.02 -2.50 -2.28; N 0.01 2.50 -2.28; N -2.50 0.01 2.28"}, "the highest saddle, in r²SCAN": {"on a hop in which": "the guest moves 1.51 Å", "guest's nearest atoms' distances, Å": {"Ti": [2.31, 2.31, 2.53, 2.53, 2.53, 2.53], "N": [2.55, 2.57, 2.93, 2.93, 2.94, 2.94]}, "guest's moment, μB": 0.0, "relaxation volume, Å³": 15.8, "atoms around the guest (x y z from it, Å)": "Ti -1.37 1.86 0.00; Ti 1.38 -1.85 0.00; Ti -1.62 -1.14 1.57; Ti -1.62 -1.14 -1.57; Ti 1.63 1.14 1.56; Ti 1.63 1.14 -1.56; N -2.55 -0.01 0.00; N 2.57 0.02 0.00; N 0.04 -2.52 1.50; N 0.04 -2.52 -1.50; N -0.02 2.52 1.50; N -0.02 2.52 -1.50; Ti -0.99 1.47 2.99; Ti -0.99 1.47 -2.99; Ti 1.01 -1.47 2.99; Ti 1.01 -1.47 -2.99"}, "path": {"about": "Energies here are r²SCAN's with the quicker settings, over form A, which is the lowest with the final ones. These hops can be repeated without end, and each round advances the guest by 1.51 Å along [0 0 1] on average.", "forms": {"A": {"energy, eV": 0.0, "form": "The guest lies off the sites, 1.93 Å from the nearest."}}, "hops": [{"from": "A", "to": "A", "in which": "the guest moves 1.51 Å", "top, eV": 0.44}]}, "run_times": ["r²SCAN relaxation of the perfect supercell, in our DFT code (96 atoms): 59 s on 16 vCPUs (AMD EPYC).", "r²SCAN single points at the full cutoff, on the fine mesh with a search for lower electronic states, and on the coarse mesh, in our DFT code, 5 runs (96 to 97 atoms): 753 to 1,086 s each on 16 vCPUs (AMD EPYC, Intel Xeon).", "single points in PBEsol, RPBE, optB86b-vdW, in our DFT code, 2 runs (96 to 97 atoms): 85 to 751 s each on 8 vCPUs (AMD EPYC).", "relaxations of a reference crystal or molecule in each functional, in our DFT code, 8 runs (2 to 6 atoms): 6 to 43 s each on 8 vCPUs (AMD EPYC).", "a search for forms and paths with the learned potential PET-MAD-S 1.6, which only proposes structures (97 atoms): 1,165 s on 8 vCPUs (AMD EPYC).", "a stretch of the search for the lowest path, which is many r²SCAN relaxations and elastic bands, in our DFT code (97 atoms): 1,895 s on 16 vCPUs (AMD EPYC).", "single points in HSE06, in our DFT code (97 atoms): 38 s on one H200."]}